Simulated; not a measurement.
{"material": "P6₃/mmc Ta₃AlC₂(0001) on Fm-3m ZrO₂(111)", "family": "metals on semiconductors and insulators", "design": {"substrate": "ZrO2 Fm-3m", "film": "Ta3AlC2", "fit": 1}, "method": "One abrupt interface between two stoichiometric slabs in vacuum, at 0 K, with the film strained to the substrate. Each crystal was relaxed beforehand in r²SCAN+rVV10 in VASP. The learned potential PET-MAD ranked its faces and endings, and with D3 chose the arrangement, and but for a ferromagnet set the film's thinning and inner displacements and each slab's far face, which DFT holds as they are. r²SCAN+rVV10 in our DFT code (PAW, 480 eV, dipole correction) relaxed up to 6 Å on each side of the interface, and the same atoms of each slab alone, for up to three pairs of endings. The values are those of the pair with the highest work of separation less what its two cuts cost in the potential. Band edges are those of the unstrained bulk crystals in HSE06, plus any spin–orbit shift from r²SCAN in VASP, lined up by the atoms' potentials in each slab's middle, and followed to the interface along any field there.", "check_against_measurements": {"summary": "The barriers were compared with published measurements on 249 pairs, whatever face was measured and with a pair's two barriers related by its measured gap, and were 0.45 eV off for electrons and 0.53 for holes (root mean square), with the largest misses on wide gaps. Their differences between two substrates under one metal beat predicting none, though for electrons only narrowly without the gaps of over 5 eV, but those between two metals on one substrate didn't: they were 0.44 eV off against 0.38, though 70% of those measured at 0.2 eV or more had the right sign. The works were compared with those of 62 pairs, mostly from liquid drops on ceramics or glass and then raised by 28% (the median by which the solid metals' calculated surface energies exceed their liquids' measured surface tensions), and were 0.76 J/m² too high on average, most of all on nitrides, SiC and diamond, and their differences were worse than predicting none (1.04 against 0.54 J/m²). The dipole is unchecked. Where two metals' barriers were calculated to differ by 0.65 eV or more, the measured difference was typically a third of that, so a ranking of metals is the calculation's, and may not hold in real contacts. The 25 electron barriers that were calculated at 0.6 eV or less, with 1.5 eV or more for holes, were 0.5 eV too low on average. About a fifth of the library was added after this comparison: most of its magnets, ordered alloys and semimetals, every crystal of over 24 atoms, and those with Pr, Nd or a noble gas. Eleven electron barriers with those metals, seven of them Cr's, were then 0.77 eV off, or 0.43 without Cr on BN, which was 2.2 eV too low. Three more were stopped unfinished.", "properties": {"electron barrier": {"bar": "missed, with an error in a change of substrate of 0.63 eV, against a bar of 0.40 and 1.31 for predicting no change", "least_change_taken_as_resolved": "0.65 eV"}, "hole barrier": {"bar": "missed, with an error in a change of substrate of 0.80 eV, against a bar of 0.40 and 1.71 for predicting no change", "least_change_taken_as_resolved": "0.8 eV"}}, "failed": {"a barrier's change between two metals on one substrate": "an error of 0.44 eV, against a bar of 0.40 and 0.38 for predicting no change", "work of separation": "an error in a change of 1.04 J/m², against a bar of 0.45 and 0.54 for predicting no change"}}, "known_limit": "Against measurements of liquid metals on crystals with a gap, this method's works of separation did worse than predicting no change. They are those of ideal, clean faces, and can be many times the measured ones, above all on diamond, SiC and nitrides. Where a line on other endings gives only their values, their warnings weren't printed. Such an ending may have a field, charge in its bands, next to no gap or rearranged atoms, as about half of those in a test of junctions did. Our DFT code often warns that a k-mesh, which is shifted off Γ, lacks the crystal's symmetry. For 107 bulk crystals with that warning, the HSE06 gaps were within 0.1 eV of VASP's. Its effect on the slabs is untested.", "warnings": ["Nothing tests whether the two crystals would react, or whether this interface could be grown. Other faces, endings or oxygen contents can give very different values."], "substrate": {"formula": "ZrO2", "space_group": "Fm-3m", "lattice_lengths_A": [5.081, 5.081, 5.081], "face": "(111)", "cells_in_the_ending": 1, "outer_planes_before_relaxing": "O, Zr at 0.7 Å, O at 1.5 Å, O at 2.9 Å", "hse06_gap_eV": 5.0, "spin_orbit_coupling_included": true, "bare_ionisation_energy_eV": 7.88, "bare_electron_affinity_eV": 2.89}, "film": {"formula": "Ta3AlC2", "space_group": "P6_3/mmc", "lattice_lengths_A": [3.081, 3.081, 19.154], "face": "(0001)", "cells_in_the_ending": 1, "outer_planes_before_relaxing": "Ta, C at 1.3 Å, Ta at 2.6 Å", "bare_work_function_eV": 5.09}, "fit": "4 cells of Ta₃AlC₂(0001) on 3 of ZrO₂(111), with [2-1-10] along [1-21], in 33.5 Å² and 111 atoms; the film is strained by +1.0% and +1.0% in the plane and −0.7% along its normal", "values": {"electron_barrier_eV": 0.89, "hole_barrier_eV": 4.1, "work_of_separation_J_per_m2": 2.03, "shortest_distance_across_A": 2.1, "interface_dipole_eV": 1.31}, "standard_errors": {}, "definitions": {"electron_barrier_eV": "The substrate's conduction edge less the Fermi level.", "hole_barrier_eV": "The Fermi level less the substrate's valence edge.", "work_of_separation_J_per_m2": "The energy to part the interface into two relaxed slabs, with the film still strained.", "shortest_distance_across_A": "The shortest distance between an atom of the substrate and one of the film.", "interface_dipole_eV": "How far joining raises the film's levels against the substrate's, from where a common vacuum level puts them."}, "search": ["the learned potential PET-MAD, with D3's dispersion, relaxed 32 placings of 2 pairs of endings, and has a work of separation of 2.51 J/m² for this one", "ZrO₂ ends, before relaxing and in one cell of its face, in O, Zr at 0.7 Å, O at 1.5 Å, O at 2.9 Å", "Ta₃AlC₂ ends, before relaxing and in one cell of its face, in Ta, C at 1.3 Å, Ta at 2.6 Å"], "other_endings": ["in the same DFT with Ta₃AlC₂ ending in Al, Ta at 2.2 Å, which ranks 0.41 J/m² behind: electron barrier 0.33 eV, hole barrier 4.66 eV, dipole +1.00 eV and work of separation 1.62 J/m²"], "bonding": "shortest distance across 2.10 Å (Ta–O, the film's atom first); contacts within 1.17 times their covalent radii and 0.7 Å of both atoms' shortest: Ta–O 20.9 per nm² at 2.10–2.45 Å, Ta–Zr 8.9 per nm² at 2.91–2.92 Å", "structure": {"cell_A": [[0.0, 6.223, 0.0], [-5.389, -3.111, 0.0], [0.0, 0.0, 51.2]], "symbols": "O Zr O O Zr O O Zr O O Zr O O Zr O O Zr O O Zr O O Zr O O Zr O O Zr O O Zr O O Zr O O Zr O O Zr O O Zr O O Zr O O Zr O O Zr O O Zr O O Zr O O Zr O Al Ta C Ta C Ta Al Ta C Ta C Ta Al Ta C Ta C Ta Al Ta C Ta C Ta Al Ta C Ta C Ta Al Ta C Ta C Ta Al Ta C Ta C Ta Al Ta C Ta C Ta", "substrate_atoms": 63, "positions_from_the_learned_potential_A": [[-3.59, 2.07, 6.7], [-3.59, -0.01, 7.5], [-1.79, 1.04, 8.24], [-3.59, -0.0, 9.65], [-1.8, 1.03, 10.39], [-3.59, 2.07, 11.12], [-1.8, 1.04, 12.59], [-3.59, 2.07, 13.32], [-3.59, 0.0, 14.06], [-3.59, 2.07, 15.52], [-3.59, -0.0, 16.26], [-1.8, 1.04, 16.99], [-3.59, -0.0, 18.46], [-1.8, 1.04, 19.19], [-3.59, 2.07, 19.92], [-1.8, 1.04, 21.42], [-3.59, 2.08, 22.07], [-3.59, -0.04, 22.86], [-3.6, 1.99, 24.37], [-3.58, -0.07, 25.02], [-1.79, 1.06, 26.24], [-5.39, -1.04, 6.7], [-0.0, 6.21, 7.5], [-3.59, 4.15, 8.24], [-5.39, 3.11, 9.65], [-3.6, -2.08, 10.39], [-5.39, -1.04, 11.12], [-3.59, -2.07, 12.59], [-5.39, -1.04, 13.32], [-0.0, 0.0, 14.06], [-5.39, -1.04, 15.52], [-0.0, 0.0, 16.26], [-3.59, -2.07, 16.99], [-0.0, 0.0, 18.46], [-3.59, -2.07, 19.19], [-5.39, -1.04, 19.92], [-3.59, -2.07, 21.39], [-5.39, -1.03, 22.07], [-5.36, -3.09, 22.86], [-0.07, 2.13, 24.38], [-5.33, -3.07, 25.01], [-3.6, -2.07, 25.65], [-1.79, 5.19, 6.7], [-1.8, 3.1, 7.5], [-5.39, 1.04, 8.24], [-1.8, 3.11, 9.65], [-0.0, 4.15, 10.39], [-1.8, 5.18, 11.12], [-0.0, 4.15, 12.59], [-1.8, 5.19, 13.32], [-1.8, 3.11, 14.06], [-1.8, 5.19, 15.52], [-1.8, 3.11, 16.26], [-0.0, 4.15, 16.99], [-1.8, 3.11, 18.46], [0.0, 4.15, 19.19], [-1.8, 5.19, 19.92], [-5.39, 1.04, 21.42], [-1.8, -1.04, 22.07], [-1.83, 3.13, 22.86], [-1.72, 5.22, 24.38], [-1.87, 3.13, 25.02], [-5.38, 1.06, 26.26], [-4.48, -0.5, 44.5], [-3.59, 1.06, 42.31], [-2.69, -0.5, 41.09], [-4.49, -0.5, 39.79], [-3.59, 1.06, 38.49], [-2.69, -0.5, 37.24], [-4.49, -0.5, 35.03], [-2.69, -0.5, 32.83], [-3.6, 1.05, 31.59], [-4.49, -0.53, 30.27], [-2.7, -0.46, 28.99], [-3.61, 1.07, 27.78], [-4.48, 2.61, 44.5], [-3.59, -2.05, 42.31], [-2.69, 2.62, 41.09], [-4.49, 2.62, 39.79], [-3.59, -2.05, 38.49], [-2.69, 2.62, 37.24], [-4.49, 2.61, 35.03], [-2.69, 2.62, 32.83], [-3.59, -2.05, 31.61], [-4.45, 2.63, 30.27], [-2.66, 2.61, 28.98], [-3.59, -2.05, 27.73], [-1.79, 1.06, 44.5], [-0.9, 2.62, 42.31], [-5.39, -2.05, 41.09], [-1.79, 1.06, 39.79], [-0.9, 2.61, 38.49], [-5.39, -2.05, 37.24], [-1.79, 1.06, 35.03], [-5.39, -2.05, 32.83], [-0.9, 2.62, 31.6], [-1.79, 1.06, 30.33], [-0.02, 1.03, 28.98], [-0.87, 2.63, 27.78], [-1.79, 4.17, 44.5], [-0.9, -0.49, 42.31], [-5.39, 1.06, 41.09], [-1.79, 4.17, 39.79], [-0.9, -0.5, 38.49], [-5.39, 1.06, 37.24], [-1.79, 4.17, 35.03], [-5.39, 1.06, 32.83], [-0.88, -0.5, 31.6], [-1.82, 4.19, 30.27], [-5.38, 1.06, 29.03], [-0.9, 5.7, 27.79]], "relaxed_positions_A": [[-3.59, 2.07, 6.7], [-3.59, -0.01, 7.5], [-1.79, 1.04, 8.24], [-3.59, -0.0, 9.65], [-1.8, 1.03, 10.39], [-3.59, 2.07, 11.12], [-1.8, 1.04, 12.59], [-3.59, 2.07, 13.32], [-3.59, 0.0, 14.06], [-3.59, 2.07, 15.52], [-3.59, 0.0, 16.26], [-1.8, 1.04, 16.99], [-3.59, 0.0, 18.46], [-1.8, 1.04, 19.19], [-3.59, 2.07, 19.92], [-1.8, 1.04, 21.39], [-3.59, 2.08, 22.11], [-3.58, -0.05, 22.84], [-3.61, 1.99, 24.36], [-3.56, -0.06, 25.07], [-1.8, 1.04, 26.15], [-5.39, -1.04, 6.7], [-0.0, 6.21, 7.5], [-3.59, 4.15, 8.24], [-5.39, 3.11, 9.65], [-3.6, -2.08, 10.39], [-5.39, -1.04, 11.12], [-3.59, -2.07, 12.59], [-5.39, -1.04, 13.32], [0.0, 0.0, 14.06], [-5.39, -1.04, 15.52], [0.0, 0.0, 16.26], [-3.59, -2.07, 16.99], [0.0, 0.0, 18.46], [-3.59, -2.07, 19.19], [-5.39, -1.04, 19.92], [-3.59, -2.07, 21.36], [-5.39, -1.04, 22.11], [-5.36, -3.08, 22.84], [-0.06, 2.14, 24.36], [-5.35, -3.06, 25.08], [-3.59, -2.07, 25.6], [-1.79, 5.19, 6.7], [-1.8, 3.1, 7.5], [-5.39, 1.04, 8.24], [-1.8, 3.11, 9.65], [-0.0, 4.15, 10.39], [-1.8, 5.18, 11.12], [0.0, 4.15, 12.59], [-1.8, 5.19, 13.32], [-1.8, 3.11, 14.06], [-1.8, 5.19, 15.52], [-1.8, 3.11, 16.26], [0.0, 4.15, 16.99], [-1.8, 3.11, 18.46], [0.0, 4.15, 19.19], [-1.8, 5.19, 19.92], [-5.39, 1.04, 21.4], [-1.8, -1.04, 22.11], [-1.84, 3.12, 22.84], [-1.71, 5.21, 24.36], [-1.86, 3.11, 25.07], [-5.38, 1.05, 26.23], [-4.48, -0.51, 44.52], [-3.59, 1.04, 42.33], [-2.69, -0.51, 41.11], [-4.49, -0.51, 39.81], [-3.59, 1.04, 38.51], [-2.69, -0.51, 37.26], [-4.48, -0.51, 35.05], [-2.69, -0.51, 32.85], [-3.59, 1.05, 31.61], [-4.48, -0.51, 30.3], [-2.7, -0.49, 28.99], [-3.6, 1.05, 27.77], [-4.48, 2.6, 44.52], [-3.59, -2.07, 42.33], [-2.69, 2.6, 41.11], [-4.49, 2.6, 39.81], [-3.59, -2.07, 38.51], [-2.69, 2.6, 37.26], [-4.48, 2.6, 35.05], [-2.69, 2.6, 32.85], [-3.59, -2.07, 31.62], [-4.48, 2.61, 30.3], [-2.67, 2.6, 28.99], [-3.59, -2.07, 27.7], [-1.79, 1.04, 44.52], [-0.9, 2.6, 42.33], [-5.39, -2.07, 41.11], [-1.79, 1.04, 39.81], [-0.89, 2.6, 38.51], [-5.39, -2.07, 37.26], [-1.79, 1.04, 35.05], [-5.39, -2.07, 32.85], [-0.89, 2.6, 31.61], [-1.79, 1.05, 30.33], [-0.01, 1.03, 28.99], [-0.88, 2.62, 27.77], [-1.79, 4.15, 44.52], [-0.9, -0.51, 42.33], [-5.39, 1.04, 41.11], [-1.79, 4.16, 39.81], [-0.89, -0.51, 38.51], [-5.39, 1.04, 37.26], [-1.79, 4.15, 35.05], [-5.39, 1.04, 32.85], [-0.89, -0.52, 31.61], [-1.8, 4.16, 30.3], [-5.38, 1.05, 29.02], [-0.89, 5.7, 27.77]], "largest_force_eV_per_A": 0.035}, "run_times": ["structure search with the learned potential PET-MAD and D3 (111 atoms): 211 s on 16 vCPUs (AMD EPYC).", "r²SCAN+rVV10 potentials and edges of a bulk crystal in our DFT code (3 atoms): 3 s on 16 vCPUs (AMD EPYC).", "HSE06 band edges of a bulk crystal in our DFT code (3 atoms): 7 s on 16 vCPUs (Intel Xeon).", "r²SCAN+rVV10 relaxation of a slab in our DFT code, 5 runs (48 to 111 atoms): 46 to 581 s each on 16 vCPUs (AMD EPYC).", "r²SCAN+rVV10 single point of a slab in our DFT code, 5 runs (48 to 111 atoms): 48 to 285 s each on 16 vCPUs (AMD EPYC, Intel Xeon)."]}